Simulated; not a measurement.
{"material": "P-43m Cu₃NbSe₄(100) on Cmc2₁ Cs₂Se₃(010)", "family": "junctions of semiconductors and insulators", "design": {"substrate": "Cs2Se3", "film": "Cu3NbSe4", "fit": 1}, "method": "One abrupt interface between two stoichiometric slabs in vacuum, at 0 K, with the film strained to the substrate. Indices are on the axes of each space group's standard setting. Each crystal was relaxed beforehand in r²SCAN+rVV10 in VASP. The learned potential PET-MAD ranked its faces and endings, and with D3 chose the arrangement, and but for magnetic metals and some other magnets set the film's thinning and inner displacements and each slab's far face, which DFT holds as they are. r²SCAN+rVV10 in our DFT code (PAW, 480 eV, dipole correction) relaxed up to 6 Å on each side of the interface, and the same atoms of each slab alone, for up to three pairs of endings. The values are those of the pair with the highest work of separation less the cost of its two cuts, which is the potential's less what the bare slabs gain in DFT. That pair's bare film is then compared, by its shape, with a table, made once beforehand, of the substrates that this library's calculations relaxed for the same cut of its face. Here the most like of them lies clearly above the lowest in a cell that tiles this one, of those with no more paired anions. So the film is also started from that lowest slab, strained to fit, and relaxed and run in the same way as the search's. It ends 0.20 J/m² lower, so the work of separation, the film's bare levels and the dipole are that film's. The field that carries the film's band edges to the interface in the joined cell is still fitted with the search's own film. Band edges are those of the unstrained bulk crystals in HSE06, plus any spin–orbit shift, lined up by the atoms' potentials in each slab's middle, and followed to the interface along any field there. The spin–orbit shifts of Cs₂Se₃ and Cu₃NbSe₄ are from r²SCAN in VASP.", "check_against_measurements": {"summary": "The valence offsets were compared with published measurements on 103 pairs, whatever face was measured, and the conduction offsets on 40, many of them derived from measured gaps. They were 0.91 and 0.93 eV off (root mean square). Half of the valence offsets were within 0.38 eV, but 19 missed by over 1 eV, and the worst by 3.9 eV. Sorted afterwards, those with a face that is said to be made neutral by a partly filled plane, or with a warning of a field, did no better than predicting no change, and those with a gap of over 6 eV were about 1.2 eV off. The work and the dipole are unchecked. About a fifth of the library was added after this comparison: most of its magnets, ordered alloys and semimetals, every crystal of over 24 atoms, and those with Pr, Nd or a noble gas.", "properties": {"valence offset": {"bar": "missed, with a mean error in a change of 0.92 eV, against a bar of 0.35 and 1.76 for predicting no change", "least_change_taken_as_resolved": "0.95 eV"}, "conduction offset": {"bar": "missed, with a mean error in a change of 0.70 eV, against a bar of 0.35 and 1.42 for predicting no change", "least_change_taken_as_resolved": "0.95 eV"}}}, "warnings": ["Nothing tests how far the two crystals would react in time, or whether this interface could be grown. Other faces, endings or oxygen contents can give very different values."], "caution": "Some of these results are doubtful; see the notes after them.", "substrate": {"formula": "Cs2Se3", "space_group": "Cmc2_1", "lattice_lengths_A": [7.955, 11.486, 8.168], "face": "(010)", "cells_in_the_ending": 1, "outer_planes_before_relaxing": "Cs₂, Se₂ at 1.1 Å, Se at 1.6 Å, Se at 2.4 Å", "on_the_relaxed_bare_face": "each element's outermost atom lies at a depth of 0.0 Å for Cs and 0.9 Å for Se", "hse06_gap_eV": 1.64, "r2scan_rvv10_gap_without_spin_orbit_coupling_eV": 1.02, "spin_orbit_coupling_included": true, "bare_ionisation_energy_eV": 3.48, "bare_electron_affinity_eV": 1.85}, "film": {"formula": "Cu3NbSe4", "space_group": "P-43m", "lattice_lengths_A": [5.622, 5.622, 5.622], "face": "(100)", "cells_in_the_ending": 2, "outer_planes_before_relaxing": "Cu, Se₄ at 1.4 Å, Cu₄Nb₂ at 2.8 Å", "on_the_relaxed_bare_face": "each element's outermost atom lies at a depth of 0.0 Å for Se, 1.4 Å for Cu and 1.4 Å for Nb", "note": "The lattice lengths are the unstrained crystal's, and the bare levels the strained film's.", "hse06_gap_eV": 2.15, "r2scan_rvv10_gap_without_spin_orbit_coupling_eV": 1.51, "spin_orbit_coupling_included": true, "bare_ionisation_energy_eV": 6.16, "bare_electron_affinity_eV": 4.02}, "fit": "2 cells of Cu₃NbSe₄(100) on 1 of Cs₂Se₃(010), with [011] along [100], in 65.0 Å² and 104 atoms; the film is strained by +2.7% and +0.1% in the plane and −0.4% along its normal", "values": {"valence_offset_eV": -0.54, "conduction_offset_eV": -0.03, "work_of_separation_J_per_m2": 0.55, "shortest_distance_across_A": 2.29, "interface_dipole_eV": 2.14, "alignment": "between types I and II, as the two conduction edges are nearly level"}, "standard_errors": {}, "definitions": {"valence_offset_eV": "The film's valence edge less the substrate's.", "conduction_offset_eV": "The film's conduction edge less the substrate's.", "work_of_separation_J_per_m2": "The energy to part the interface into two relaxed slabs, with the film still strained.", "shortest_distance_across_A": "The shortest distance between an atom of the substrate and one of the film.", "interface_dipole_eV": "How far joining raises the film's levels against the substrate's, from where a common vacuum level puts them."}, "search": ["the learned potential PET-MAD, with D3's dispersion, relaxed 32 placings, and has a work of separation of 0.76 J/m² for this one, against its own bare slabs", "Cs₂Se₃ ends, before relaxing and in one cell of its face, in Cs₂, Se₂ at 1.1 Å, Se at 1.6 Å, Se at 2.4 Å", "Cu₃NbSe₄(100) is made neutral by a partly filled outer plane, and ends, before relaxing and in 2 cells of its face, in Cu, Se₄ at 1.4 Å, Cu₄Nb₂ at 2.8 Å"], "other_endings": [], "bonding": "shortest distance across 2.29 Å (Cu–Se, the film's atom first); contacts within 1.17 times their covalent radii and 0.7 Å of both atoms' shortest: Cu–Se 1.5 per nm² at 2.29 Å, Se–Cs 9.2 per nm² at 3.48–4.22 Å", "structure": {"cell_A": [[7.955, 0.0, 0.0], [0.0, 8.168, 0.0], [0.0, 0.0, 60.48]], "symbols": "Cs Cs Se Se Se Se Se Se Cs Cs Cs Cs Se Se Se Se Se Se Cs Cs Cs Cs Se Se Se Se Se Se Cs Cs Cs Cs Se Se Se Se Se Se Cs Cs Cu Se Se Se Se Cu Cu Nb Cu Cu Nb Se Se Se Se Cu Cu Se Se Se Se Cu Cu Nb Cu Cu Nb Se Se Se Se Cu Cu Se Se Se Se Cu Cu Nb Cu Cu Nb Se Se Se Se Cu Cu Se Se Se Se Cu Cu Nb Cu Cu Nb Se Se Se Se Cu", "substrate_atoms": 40, "positions_from_the_learned_potential_A": [[7.95, 8.02, 7.94], [3.97, 2.5, 8.02], [2.09, 5.37, 8.87], [5.86, 5.36, 8.88], [3.98, 6.75, 9.31], [7.95, 2.67, 10.21], [1.9, 1.3, 10.71], [6.05, 1.3, 10.7], [0.0, 6.38, 11.62], [3.97, 4.15, 11.82], [3.98, 0.03, 13.54], [0.0, 2.3, 13.79], [6.08, 5.37, 14.6], [1.88, 5.37, 14.6], [7.96, 6.75, 15.12], [3.98, 2.66, 15.99], [5.85, 1.29, 16.51], [2.1, 1.29, 16.51], [3.98, 6.39, 17.32], [0.0, 4.11, 17.57], [0.0, 0.03, 19.29], [3.98, 2.3, 19.53], [2.1, 5.37, 20.34], [5.85, 5.37, 20.34], [3.98, 6.75, 20.87], [7.96, 2.66, 21.73], [1.88, 1.29, 22.26], [6.08, 1.29, 22.26], [0.0, 6.39, 23.07], [3.98, 4.11, 23.31], [4.0, 8.15, 24.95], [0.09, 2.25, 25.36], [6.04, 5.34, 26.14], [1.9, 5.33, 25.94], [0.03, 6.6, 26.65], [4.13, 2.74, 27.37], [5.76, 1.09, 27.8], [2.14, 1.86, 28.37], [3.41, 6.6, 28.86], [7.14, 3.95, 29.33], [6.91, 5.76, 52.54], [6.93, 3.72, 51.41], [6.93, 7.8, 51.4], [2.95, 7.8, 51.42], [2.95, 3.72, 51.42], [4.9, 3.74, 49.99], [1.01, 3.75, 49.99], [6.93, 5.76, 49.97], [1.01, 7.78, 49.99], [4.9, 7.78, 49.99], [2.95, 1.68, 50.11], [0.98, 5.76, 48.59], [4.92, 5.76, 48.6], [4.94, 1.68, 48.66], [0.96, 1.68, 48.66], [6.93, 5.76, 47.24], [2.95, 1.68, 47.24], [6.93, 3.75, 45.84], [6.92, 7.77, 45.84], [2.96, 7.84, 45.84], [2.94, 3.69, 45.84], [4.94, 3.72, 44.43], [0.97, 3.72, 44.41], [6.93, 5.76, 44.44], [0.96, 7.81, 44.43], [4.94, 7.81, 44.41], [2.95, 1.68, 44.44], [0.98, 5.77, 43.03], [4.93, 5.76, 43.04], [4.95, 1.69, 43.03], [0.95, 1.68, 43.04], [6.93, 5.76, 41.64], [2.95, 1.68, 41.64], [6.93, 3.75, 40.24], [6.92, 7.77, 40.24], [2.96, 7.84, 40.24], [2.94, 3.69, 40.24], [4.94, 3.72, 38.83], [0.97, 3.72, 38.81], [6.93, 5.76, 38.84], [0.96, 7.81, 38.83], [4.94, 7.81, 38.81], [2.95, 1.68, 38.84], [0.98, 5.77, 37.43], [4.93, 5.76, 37.43], [4.95, 1.69, 37.43], [0.95, 1.68, 37.43], [6.92, 5.77, 36.04], [2.96, 1.68, 36.06], [6.91, 3.77, 34.64], [6.9, 7.77, 34.63], [2.98, 7.84, 34.68], [2.98, 3.68, 34.68], [4.93, 3.7, 33.22], [0.98, 3.75, 33.31], [6.94, 5.77, 33.22], [0.98, 7.77, 33.33], [4.92, 7.8, 33.2], [2.92, 1.68, 33.28], [1.05, 5.77, 31.93], [4.92, 5.74, 31.87], [4.85, 1.68, 31.75], [0.83, 1.67, 31.99], [2.75, 1.79, 30.58]], "relaxed_positions_A": [[7.95, 8.02, 7.94], [3.97, 2.5, 8.02], [2.09, 5.37, 8.87], [5.86, 5.36, 8.88], [3.98, 6.75, 9.31], [7.95, 2.67, 10.21], [1.9, 1.3, 10.71], [6.05, 1.3, 10.7], [0.0, 6.38, 11.62], [3.97, 4.15, 11.82], [3.98, 0.03, 13.54], [0.0, 2.3, 13.79], [6.08, 5.37, 14.6], [1.88, 5.37, 14.6], [7.96, 6.75, 15.12], [3.98, 2.66, 15.99], [5.85, 1.29, 16.51], [2.1, 1.29, 16.51], [3.98, 6.39, 17.32], [0.0, 4.11, 17.57], [0.0, 0.03, 19.29], [3.98, 2.3, 19.53], [2.1, 5.37, 20.34], [5.85, 5.37, 20.34], [3.98, 6.75, 20.87], [7.96, 2.66, 21.73], [1.88, 1.29, 22.26], [6.08, 1.29, 22.26], [0.0, 6.39, 23.07], [3.98, 4.11, 23.31], [4.01, 8.19, 24.95], [0.09, 2.26, 25.32], [6.01, 5.34, 26.07], [1.86, 5.37, 25.98], [-0.05, 6.66, 26.61], [4.2, 2.72, 27.42], [5.83, 1.07, 27.84], [2.18, 1.77, 28.35], [3.52, 6.54, 28.8], [7.26, 4.01, 29.21], [6.89, 5.76, 52.56], [6.91, 3.72, 51.42], [6.91, 7.8, 51.41], [2.93, 7.8, 51.43], [2.94, 3.72, 51.43], [4.88, 3.74, 50.01], [0.99, 3.74, 50.0], [6.91, 5.76, 49.98], [0.99, 7.77, 50.01], [4.88, 7.78, 50.0], [2.93, 1.68, 50.13], [0.96, 5.76, 48.61], [4.91, 5.76, 48.61], [4.92, 1.67, 48.67], [0.94, 1.68, 48.68], [6.91, 5.76, 47.25], [2.93, 1.68, 47.25], [6.92, 3.75, 45.85], [6.9, 7.77, 45.86], [2.94, 7.84, 45.85], [2.93, 3.69, 45.86], [4.92, 3.72, 44.44], [0.95, 3.72, 44.43], [6.91, 5.76, 44.46], [0.94, 7.8, 44.44], [4.93, 7.8, 44.43], [2.93, 1.68, 44.46], [0.96, 5.77, 43.05], [4.91, 5.76, 43.05], [4.93, 1.68, 43.05], [0.93, 1.67, 43.05], [6.91, 5.76, 41.65], [2.93, 1.68, 41.65], [6.92, 3.75, 40.25], [6.9, 7.77, 40.26], [2.94, 7.84, 40.25], [2.93, 3.69, 40.26], [4.92, 3.72, 38.84], [0.95, 3.72, 38.82], [6.91, 5.76, 38.85], [0.94, 7.8, 38.84], [4.93, 7.8, 38.82], [2.93, 1.68, 38.85], [0.96, 5.77, 37.45], [4.91, 5.76, 37.45], [4.93, 1.68, 37.45], [0.93, 1.67, 37.45], [6.9, 5.77, 36.04], [2.94, 1.67, 36.07], [6.9, 3.76, 34.66], [6.88, 7.77, 34.64], [2.96, 7.83, 34.69], [2.96, 3.68, 34.7], [4.92, 3.7, 33.23], [0.97, 3.76, 33.31], [6.93, 5.76, 33.22], [0.96, 7.77, 33.32], [4.9, 7.79, 33.2], [2.9, 1.68, 33.29], [1.03, 5.78, 31.93], [4.91, 5.73, 31.89], [4.82, 1.68, 31.75], [0.84, 1.68, 31.97], [2.74, 1.74, 30.57]], "largest_force_eV_per_A": 0.025}, "notes_on_the_results": {"warnings": ["Cu₃NbSe₄'s bare levels, and so the dipole, are those of its partly filled plane, and may be far from a real surface's. So may the line-up, where the crystals hardly bond.", "Alone, the slab of Cu₃NbSe₄ has rearranged, moving an atom of Cu by 4.0 Å. Its bare levels are that slab's, and the work is measured against it.", "The joined cell is the search's own, and wasn't started again from the lower bare film, so it may not be the lowest. A lower one would have a higher work, and could have another line-up and dipole.", "The comparison with measurements had each search's own bare slabs and joined cell, so it doesn't test a work that is found this way."]}, "run_times": ["structure search with the learned potential PET-MAD and D3 (104 atoms): 208 s on 16 vCPUs (AMD EPYC).", "r²SCAN+rVV10 potentials and edges of a bulk crystal in our DFT code, 2 runs (8 to 10 atoms): 6 to 11 s each on 16 vCPUs (AMD EPYC, Intel Xeon).", "HSE06 band edges of a bulk crystal in our DFT code, 2 runs (8 to 10 atoms): 23 to 37 s each on 16 vCPUs (AMD EPYC, Intel Xeon).", "r²SCAN+rVV10 relaxation of a slab in our DFT code, 3 runs (40 to 104 atoms): 38 to 612 s each on 16 vCPUs (AMD EPYC, Intel Xeon).", "r²SCAN+rVV10 single point of a slab in our DFT code, 3 runs (40 to 104 atoms): 45 to 734 s each on 16 vCPUs (AMD EPYC, Intel Xeon).", "r²SCAN+rVV10 relaxation of the film that starts from the table's slab in our DFT code (64 atoms): 150 s on 16 vCPUs (Intel Xeon).", "r²SCAN+rVV10 single point of the film that starts from the table's slab in our DFT code (64 atoms): 92 s on 16 vCPUs (Intel Xeon).", "HSE06 band edges of Cs₂Se₃, at listed points and over the zone, in our DFT code (10 atoms): 18 s on 16 vCPUs (AMD EPYC).", "HSE06 band edges of Cu₃NbSe₄, at listed points and over the zone, in our DFT code (8 atoms): 19 s on 16 vCPUs (AMD EPYC)."]}